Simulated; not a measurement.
{"material": "I4mm Pb₂ZrTiO₆(100) [perovskite (110)] on Cmcm InBr(110)", "family": "junctions of semiconductors and insulators", "design": {"substrate": "InBr", "film": "Pb2ZrTiO6", "fit": 1}, "method": "One abrupt interface between two stoichiometric slabs in vacuum, at 0 K, with the film strained to the substrate. Indices are on the axes of each space group's standard setting. Each crystal was relaxed beforehand in r²SCAN+rVV10 in VASP. The learned potential PET-MAD ranked its faces and endings, and with D3 chose the arrangement, and but for magnetic metals and some other magnets set the film's thinning and inner displacements and each slab's far face, which DFT holds as they are. r²SCAN+rVV10 in our DFT code (PAW, 480 eV, dipole correction) relaxed up to 6 Å on each side of the interface, and the same atoms of each slab alone, for up to three pairs of endings. The values are those of the pair with the highest work of separation less the cost of its two cuts, which is the potential's less what the bare slabs gain in DFT. That pair's bare film is then compared, by its shape, with a table, made once beforehand, of the substrates that this library's calculations relaxed for the same cut of its face. Here the most like of them lies clearly above the lowest in a cell that tiles this one, of those with no more paired anions. So the film is also started from that lowest slab, strained to fit, and relaxed and run in the same way as the search's. It ends 0.21 J/m² lower, so the work of separation, the film's bare levels and the dipole are that film's. The field that carries the film's band edges to the interface in the joined cell is still fitted with the search's own film. Band edges are those of the unstrained bulk crystals in HSE06, plus any spin–orbit shift, lined up by the atoms' potentials in each slab's middle, and followed to the interface along any field there. The spin–orbit shifts of Pb₂ZrTiO₆ are HSE06's own, on that build. They're how far the whole zone's edges move, against the mean potential, when the coupling is turned on. The spin–orbit shifts of InBr are from r²SCAN in VASP.", "check_against_measurements": {"summary": "The valence offsets were compared with published measurements on 103 pairs, whatever face was measured, and the conduction offsets on 40, many of them derived from measured gaps. They were 0.91 and 0.93 eV off (root mean square). Half of the valence offsets were within 0.38 eV, but 19 missed by over 1 eV, and the worst by 3.9 eV. Sorted afterwards, those with a face that is said to be made neutral by a partly filled plane, or with a warning of a field, did no better than predicting no change, and those with a gap of over 6 eV were about 1.2 eV off. The work and the dipole are unchecked. About a fifth of the library was added after this comparison: most of its magnets, ordered alloys and semimetals, every crystal of over 24 atoms, and those with Pr, Nd or a noble gas.", "properties": {"valence offset": {"bar": "missed, with a mean error in a change of 0.92 eV, against a bar of 0.35 and 1.76 for predicting no change", "least_change_taken_as_resolved": "0.95 eV"}, "conduction offset": {"bar": "missed, with a mean error in a change of 0.70 eV, against a bar of 0.35 and 1.42 for predicting no change", "least_change_taken_as_resolved": "0.95 eV"}}}, "known_limit": "Our DFT code often warns that a k-mesh, which is shifted off Γ, lacks the crystal's symmetry. For 107 bulk crystals with that warning, the HSE06 gaps were within 0.1 eV of VASP's. Its effect on the slabs is untested.", "warnings": ["Pb₂ZrTiO₆ is a small ordered cell, which stands for a crystal whose mixed atoms are usually disordered. Its gap and band edges may differ from a random one's by a few tenths of an eV.", "Nothing tests how far the two crystals would react in time, or whether this interface could be grown. Other faces, endings or oxygen contents can give very different values."], "caution": "Some of these results are doubtful; see the notes after them.", "substrate": {"formula": "InBr", "space_group": "Cmcm", "lattice_lengths_A": [4.499, 12.216, 4.54], "face": "(110)", "cells_in_the_ending": 1, "outer_planes_before_relaxing": "Br, In at 1.0 Å, In at 1.9 Å, Br at 2.9 Å", "on_the_relaxed_bare_face": "each element's outermost atom lies at a depth of 0.0 Å for Br and 1.1 Å for In", "hse06_gap_eV": 1.23, "r2scan_rvv10_gap_without_spin_orbit_coupling_eV": 1.1, "spin_orbit_coupling_included": true, "bare_ionisation_energy_eV": 5.21, "bare_electron_affinity_eV": 3.97}, "film": {"formula": "Pb2ZrTiO6", "space_group": "I4mm", "lattice_lengths_A": [5.683, 5.683, 8.287], "face": "(100)", "cells_in_the_ending": 1, "outer_planes_before_relaxing": "O₂, Pb₂ZrTiO₂ at 1.5 Å, O₄ at 2.9 Å (the cut goes through a plane of O₄, and leaves it partly filled, with O₂)", "on_the_relaxed_bare_face": "each element's outermost atom lies at a depth of 0.0 Å for Pb, 0.3 Å for O, 1.8 Å for Zr and 2.2 Å for Ti", "note": "The lattice lengths are the unstrained crystal's, and the bare levels the strained film's.", "hse06_gap_eV": 3.11, "r2scan_rvv10_gap_without_spin_orbit_coupling_eV": 2.58, "spin_orbit_coupling_included": true, "bare_ionisation_energy_eV": 5.49, "bare_electron_affinity_eV": 2.38}, "fit": "2 cells of Pb₂ZrTiO₆(100) on 3 of InBr(110), with [001] along [1-12], in 88.6 Å² and 212 atoms; the film is strained by −1.6% and −4.4% in the plane and +2.9% along its normal", "values": {"valence_offset_eV": -2.45, "conduction_offset_eV": -0.57, "work_of_separation_J_per_m2": 0.52, "shortest_distance_across_A": 2.18, "interface_dipole_eV": -2.16, "alignment": "staggered (type II), with the lower conduction edge in Pb₂ZrTiO₆ and the higher valence edge in InBr"}, "standard_errors": {}, "definitions": {"valence_offset_eV": "The film's valence edge less the substrate's.", "conduction_offset_eV": "The film's conduction edge less the substrate's.", "work_of_separation_J_per_m2": "The energy to part the interface into two relaxed slabs, with the film still strained.", "shortest_distance_across_A": "The shortest distance between an atom of the substrate and one of the film.", "interface_dipole_eV": "How far joining raises the film's levels against the substrate's, from where a common vacuum level puts them."}, "search": ["the learned potential PET-MAD, with D3's dispersion, relaxed 32 placings of 2 pairs of endings, and has a work of separation of 0.72 J/m² for this one, against its own bare slabs", "InBr ends, before relaxing and in one cell of its face, in Br, In at 1.0 Å, In at 1.9 Å, Br at 2.9 Å", "Pb₂ZrTiO₆ ends, before relaxing and in one cell of its face, in O₂, Pb₂ZrTiO₂ at 1.5 Å, O₄ at 2.9 Å (the cut goes through a plane of O₄, and leaves it partly filled, with O₂)", "Pb₂ZrTiO₆'s indices are on its ordered cell's axes, and its (100) is the (110) face of its parent perovskite"], "other_endings": ["with InBr ending in In, Br at 1.0 Å, Br at 2.3 Å, the search's own cells rank 0.19 J/m² behind in the same DFT, and that pair was taken no further"], "bonding": "shortest distance across 2.18 Å (O–In, the film's atom first); contacts within 1.17 times their covalent radii and 0.7 Å of both atoms' shortest: O–In 3.4 per nm² at 2.18–2.27 Å, Ti–Br 2.3 per nm² at 2.79–3.18 Å, Zr–Br 1.1 per nm² at 2.79 Å, Pb–Br 2.3 per nm² at 2.96–3.00 Å", "structure": {"cell_A": [[4.54, 6.509, 0.0], [-9.08, 6.509, 0.0], [0.0, 0.0, 60.48]], "symbols": "Br In In Br Br In In Br Br In In Br Br In In Br Br In In Br Br In In Br Br In In Br Br In In Br Br In In Br Br In In Br Br In In Br Br In In Br Br In In Br Br In In Br Br In In Br Br In In Br Br In In Br Br In In Br O O Pb Pb Zr Ti O O O O O O Pb Pb Zr Ti O O O O O O Pb Pb Zr Ti O O O O O O Pb Pb Zr Ti O O O O O O Pb Pb Zr Ti O O O O O O Pb Pb Zr Ti O O O O O O Pb Pb Zr Ti O O O O O O Pb Pb Zr Ti O O O O O O Pb Pb Zr Ti O O O O O O Pb Pb Zr Ti O O O O O O Pb Pb Zr Ti O O O O O O Pb Pb Zr Ti O O O O O O Pb Pb Zr Ti O O O O O O Pb Pb Zr Ti O O O O", "substrate_atoms": 72, "positions_from_the_learned_potential_A": [[-3.42, 9.11, 7.55], [-7.95, 6.48, 8.69], [-1.13, 10.4, 9.2], [-1.14, 7.62, 10.47], [-3.41, 10.78, 11.76], [-3.4, 7.98, 12.82], [-5.67, 5.61, 13.7], [-1.14, 9.32, 14.73], [-7.94, 5.83, 16.01], [-3.4, 9.54, 17.04], [-1.14, 7.17, 17.92], [-5.67, 4.37, 18.95], [-3.4, 7.39, 20.23], [-3.4, 11.09, 21.27], [-1.14, 8.72, 22.14], [-5.67, 5.92, 23.17], [-3.4, 8.94, 24.46], [-7.94, 6.14, 25.49], [-1.14, 10.28, 26.36], [-1.11, 7.48, 27.38], [-3.79, 10.28, 28.73], [-5.97, 8.86, 29.88], [-2.62, 11.39, 31.46], [-1.02, 9.08, 31.63], [1.12, 2.6, 7.55], [1.13, 6.48, 8.69], [-5.67, 10.4, 9.2], [-5.68, 7.62, 10.47], [1.13, 4.27, 11.76], [-7.94, 7.98, 12.82], [3.4, 5.61, 13.7], [-5.67, 9.32, 14.73], [1.14, 5.83, 16.01], [1.14, 3.03, 17.04], [-5.67, 7.17, 17.92], [-5.67, 10.87, 18.95], [-7.94, 7.39, 20.23], [1.14, 4.59, 21.27], [-5.67, 8.72, 22.14], [3.4, 5.92, 23.17], [1.14, 2.43, 24.46], [1.14, 6.14, 25.49], [-5.67, 10.28, 26.36], [-5.81, 7.37, 27.4], [1.2, 4.12, 28.6], [0.42, 1.05, 30.94], [1.96, 7.89, 29.78], [2.83, 5.14, 31.95], [-3.42, 2.6, 7.55], [-3.41, 6.48, 8.69], [-1.13, 3.89, 9.2], [-1.14, 1.11, 10.47], [-3.41, 4.27, 11.76], [1.14, 7.98, 12.82], [-1.14, 5.61, 13.7], [-1.14, 2.81, 14.73], [-3.4, 5.83, 16.01], [-3.4, 3.03, 17.04], [3.4, 7.17, 17.92], [-1.14, 4.37, 18.95], [1.14, 7.39, 20.23], [-3.4, 4.59, 21.27], [-1.14, 2.21, 22.14], [-1.14, 5.92, 23.17], [1.14, 8.94, 24.46], [-3.4, 6.14, 25.49], [-1.14, 3.77, 26.36], [-1.11, 0.93, 27.24], [-3.17, 4.07, 28.68], [-0.85, 6.17, 30.08], [-3.88, 6.97, 31.32], [-1.79, 3.61, 32.12], [-6.52, 7.0, 52.93], [3.13, 4.94, 52.83], [-6.04, 9.21, 51.9], [-3.94, 12.37, 51.93], [-0.67, 2.81, 51.86], [2.0, 5.79, 51.7], [-1.63, 10.75, 51.98], [0.61, 4.46, 51.92], [2.76, 5.27, 50.15], [-4.0, 10.17, 50.7], [-6.03, 6.6, 50.16], [0.78, 1.77, 50.4], [2.83, 7.71, 48.85], [0.44, 4.24, 48.82], [-5.02, 10.78, 48.92], [-7.37, 7.59, 48.98], [-6.01, 9.0, 48.95], [-3.71, 12.39, 48.86], [-6.02, 6.7, 47.54], [0.84, 1.81, 47.46], [3.05, 5.03, 47.33], [-3.71, 9.91, 47.44], [-6.35, 9.16, 45.98], [-4.13, 12.31, 45.98], [-0.53, 2.61, 45.98], [1.74, 5.89, 45.98], [-1.48, 10.6, 46.01], [0.85, 4.21, 45.96], [3.05, 5.07, 44.62], [-3.7, 9.95, 44.54], [-6.03, 6.66, 44.4], [0.83, 1.78, 44.51], [2.73, 7.54, 43.05], [0.41, 4.18, 43.06], [-5.07, 10.75, 43.06], [-7.34, 7.52, 43.06], [-6.02, 8.97, 43.09], [-3.69, 12.35, 43.03], [-6.02, 6.7, 41.69], [0.84, 1.81, 41.61], [3.05, 5.03, 41.48], [-3.71, 9.91, 41.59], [-6.35, 9.16, 40.13], [-4.13, 12.31, 40.14], [-0.53, 2.61, 40.13], [1.74, 5.89, 40.13], [-1.48, 10.6, 40.16], [0.85, 4.21, 40.11], [3.05, 5.07, 38.77], [-3.7, 9.95, 38.69], [-6.03, 6.52, 38.46], [0.81, 1.63, 38.7], [2.83, 7.69, 37.23], [0.44, 4.23, 37.17], [-5.08, 10.75, 37.19], [-7.33, 7.54, 37.21], [-6.04, 8.97, 37.43], [-3.64, 12.28, 37.0], [-6.02, 6.97, 35.66], [0.71, 1.8, 35.88], [3.2, 4.82, 35.4], [-3.74, 9.59, 35.92], [-6.17, 9.37, 33.88], [-4.01, 12.44, 34.38], [-0.37, 2.58, 34.28], [-2.82, 9.21, 34.41], [-1.48, 10.61, 34.6], [0.87, 4.21, 34.31], [-3.74, 10.1, 33.16], [0.88, 1.62, 33.01], [-1.98, 3.75, 52.93], [-1.41, 8.19, 52.83], [-1.5, 5.96, 51.9], [0.6, 9.12, 51.93], [-5.21, 6.06, 51.86], [-2.54, 9.04, 51.7], [2.91, 7.49, 51.98], [-3.93, 7.71, 51.92], [-1.78, 8.52, 50.15], [0.54, 6.91, 50.7], [-1.49, 3.35, 50.16], [-3.76, 5.03, 50.4], [-1.71, 10.97, 48.85], [-4.1, 7.49, 48.82], [-0.48, 7.53, 48.92], [-2.83, 4.33, 48.98], [-1.47, 5.74, 48.95], [0.83, 9.14, 48.86], [-1.49, 3.44, 47.54], [-3.7, 5.07, 47.46], [-1.49, 8.29, 47.33], [0.83, 6.66, 47.44], [-1.81, 5.91, 45.98], [0.41, 9.06, 45.98], [-5.07, 5.87, 45.98], [-2.8, 9.14, 45.98], [3.06, 7.35, 46.01], [-3.69, 7.47, 45.96], [-1.49, 8.33, 44.62], [0.84, 6.69, 44.54], [-1.49, 3.4, 44.4], [-3.71, 5.03, 44.51], [-1.81, 10.79, 43.05], [-4.13, 7.43, 43.06], [-0.53, 7.49, 43.06], [-2.8, 4.26, 43.06], [-1.48, 5.72, 43.09], [0.85, 9.09, 43.03], [-1.49, 3.44, 41.69], [-3.7, 5.07, 41.61], [-1.49, 8.29, 41.48], [0.83, 6.66, 41.59], [-1.81, 5.91, 40.13], [0.41, 9.06, 40.14], [-5.07, 5.87, 40.13], [-2.8, 9.14, 40.13], [3.06, 7.35, 40.16], [-3.69, 7.47, 40.11], [-1.49, 8.33, 38.77], [0.84, 6.69, 38.69], [-1.5, 3.32, 38.51], [-3.69, 4.97, 38.7], [-1.75, 10.82, 37.34], [-4.09, 7.52, 37.33], [-0.47, 7.5, 37.24], [-2.78, 4.27, 37.19], [-1.46, 5.72, 37.28], [0.83, 9.11, 37.08], [-1.49, 3.46, 35.8], [-3.7, 5.15, 35.82], [-1.33, 8.07, 35.42], [0.93, 6.44, 36.0], [-1.56, 5.99, 34.35], [0.52, 9.04, 34.24], [-5.0, 5.9, 34.41], [1.67, 5.97, 34.37], [3.02, 7.35, 34.41], [-3.49, 7.39, 33.91], [0.45, 6.86, 33.39], [-5.41, 5.95, 32.46]], "relaxed_positions_A": [[-3.42, 9.11, 7.55], [-7.95, 6.48, 8.69], [-1.13, 10.4, 9.2], [-1.14, 7.62, 10.47], [-3.41, 10.78, 11.76], [-3.4, 7.98, 12.82], [-5.67, 5.61, 13.7], [-1.14, 9.32, 14.73], [-7.94, 5.83, 16.01], [-3.4, 9.54, 17.04], [-1.14, 7.17, 17.92], [-5.67, 4.37, 18.95], [-3.4, 7.39, 20.23], [-3.4, 11.09, 21.27], [-1.14, 8.72, 22.14], [-5.67, 5.92, 23.17], [-3.4, 8.94, 24.46], [-7.94, 6.14, 25.49], [-1.14, 10.28, 26.36], [-1.13, 7.48, 27.41], [-3.76, 10.27, 28.74], [-5.92, 8.91, 29.92], [-2.6, 11.42, 31.45], [-1.12, 9.06, 31.72], [1.12, 2.6, 7.55], [1.13, 6.48, 8.69], [-5.67, 10.4, 9.2], [-5.68, 7.62, 10.47], [1.13, 4.27, 11.76], [-7.94, 7.98, 12.82], [3.4, 5.61, 13.7], [-5.67, 9.32, 14.73], [1.14, 5.83, 16.01], [1.14, 3.03, 17.04], [-5.67, 7.17, 17.92], [-5.67, 10.87, 18.95], [-7.94, 7.39, 20.23], [1.14, 4.59, 21.27], [-5.67, 8.72, 22.14], [3.4, 5.92, 23.17], [1.14, 2.43, 24.46], [1.14, 6.14, 25.49], [-5.67, 10.28, 26.36], [-5.84, 7.39, 27.54], [1.23, 4.1, 28.66], [0.42, 1.07, 30.88], [1.84, 7.89, 29.72], [2.86, 5.29, 31.96], [-3.42, 2.6, 7.55], [-3.41, 6.48, 8.69], [-1.13, 3.89, 9.2], [-1.14, 1.11, 10.47], [-3.41, 4.27, 11.76], [1.14, 7.98, 12.82], [-1.14, 5.61, 13.7], [-1.14, 2.81, 14.73], [-3.4, 5.83, 16.01], [-3.4, 3.03, 17.04], [3.4, 7.17, 17.92], [-1.14, 4.37, 18.95], [1.14, 7.39, 20.23], [-3.4, 4.59, 21.27], [-1.14, 2.21, 22.14], [-1.14, 5.92, 23.17], [1.14, 8.94, 24.46], [-3.4, 6.14, 25.49], [-1.14, 3.77, 26.36], [-1.11, 0.95, 27.27], [-3.25, 4.09, 28.69], [-0.91, 6.07, 30.03], [-3.88, 6.95, 31.31], [-1.79, 3.54, 32.11], [-6.5, 7.0, 52.92], [3.14, 4.94, 52.83], [-6.02, 9.22, 51.89], [-3.93, 12.37, 51.92], [-0.66, 2.81, 51.86], [2.01, 5.79, 51.69], [-1.62, 10.75, 51.97], [0.63, 4.46, 51.92], [2.77, 5.27, 50.14], [-3.98, 10.17, 50.7], [-6.02, 6.6, 50.16], [0.8, 1.78, 50.39], [2.85, 7.72, 48.84], [0.45, 4.24, 48.82], [-5.0, 10.79, 48.91], [-7.35, 7.59, 48.97], [-5.99, 9.0, 48.94], [-3.7, 12.4, 48.85], [-6.01, 6.7, 47.54], [0.86, 1.81, 47.46], [3.06, 5.03, 47.32], [-3.7, 9.91, 47.43], [-6.33, 9.17, 45.97], [-4.12, 12.32, 45.98], [-0.51, 2.61, 45.97], [1.75, 5.89, 45.97], [-1.46, 10.6, 46.01], [0.86, 4.21, 45.95], [3.07, 5.07, 44.61], [-3.68, 9.95, 44.53], [-6.02, 6.66, 44.4], [0.84, 1.78, 44.51], [2.74, 7.54, 43.05], [0.42, 4.18, 43.05], [-5.05, 10.75, 43.05], [-7.33, 7.52, 43.05], [-6.0, 8.97, 43.08], [-3.68, 12.35, 43.02], [-6.01, 6.7, 41.69], [0.86, 1.81, 41.61], [3.06, 5.03, 41.47], [-3.7, 9.91, 41.58], [-6.33, 9.17, 40.12], [-4.12, 12.32, 40.13], [-0.51, 2.61, 40.12], [1.75, 5.89, 40.12], [-1.46, 10.6, 40.16], [0.86, 4.21, 40.1], [3.07, 5.07, 38.76], [-3.68, 9.95, 38.68], [-6.01, 6.52, 38.45], [0.84, 1.62, 38.74], [2.85, 7.65, 37.23], [0.47, 4.23, 37.18], [-5.07, 10.75, 37.17], [-7.3, 7.54, 37.21], [-6.03, 8.98, 37.46], [-3.63, 12.29, 37.0], [-6.04, 7.01, 35.67], [0.69, 1.84, 35.94], [3.22, 4.8, 35.37], [-3.72, 9.57, 35.94], [-6.13, 9.41, 33.71], [-3.97, 12.43, 34.35], [-0.35, 2.58, 34.3], [-2.81, 9.22, 34.41], [-1.51, 10.66, 34.67], [0.88, 4.23, 34.28], [-3.75, 10.16, 33.21], [0.83, 1.59, 33.01], [-1.96, 3.75, 52.92], [-1.4, 8.19, 52.83], [-1.48, 5.96, 51.89], [0.61, 9.12, 51.92], [-5.2, 6.06, 51.86], [-2.53, 9.05, 51.69], [2.92, 7.5, 51.97], [-3.91, 7.71, 51.92], [-1.77, 8.52, 50.14], [0.56, 6.91, 50.7], [-1.48, 3.35, 50.16], [-3.74, 5.03, 50.39], [-1.69, 10.97, 48.84], [-4.09, 7.5, 48.82], [-0.46, 7.53, 48.91], [-2.81, 4.33, 48.97], [-1.45, 5.74, 48.94], [0.84, 9.14, 48.85], [-1.47, 3.45, 47.54], [-3.68, 5.07, 47.46], [-1.48, 8.29, 47.32], [0.84, 6.66, 47.43], [-1.8, 5.91, 45.97], [0.42, 9.06, 45.98], [-5.05, 5.87, 45.97], [-2.79, 9.15, 45.97], [3.08, 7.35, 46.01], [-3.68, 7.47, 45.95], [-1.47, 8.33, 44.61], [0.86, 6.7, 44.53], [-1.48, 3.41, 44.4], [-3.7, 5.03, 44.51], [-1.8, 10.79, 43.05], [-4.12, 7.43, 43.05], [-0.51, 7.5, 43.05], [-2.79, 4.26, 43.05], [-1.46, 5.72, 43.08], [0.86, 9.09, 43.02], [-1.47, 3.45, 41.69], [-3.68, 5.07, 41.61], [-1.48, 8.29, 41.47], [0.84, 6.66, 41.58], [-1.8, 5.91, 40.12], [0.42, 9.06, 40.13], [-5.05, 5.87, 40.12], [-2.79, 9.15, 40.12], [3.08, 7.35, 40.16], [-3.68, 7.47, 40.1], [-1.47, 8.33, 38.76], [0.86, 6.7, 38.68], [-1.48, 3.31, 38.5], [-3.67, 4.95, 38.72], [-1.72, 10.8, 37.29], [-4.05, 7.52, 37.32], [-0.47, 7.5, 37.22], [-2.74, 4.27, 37.18], [-1.47, 5.74, 37.34], [0.85, 9.1, 37.06], [-1.47, 3.55, 35.8], [-3.7, 5.18, 35.85], [-1.33, 8.06, 35.4], [0.92, 6.4, 36.02], [-1.55, 5.99, 34.27], [0.55, 9.05, 34.21], [-4.99, 5.94, 34.43], [1.69, 5.98, 34.4], [2.98, 7.4, 34.5], [-3.52, 7.44, 33.92], [0.46, 6.87, 33.42], [-5.37, 5.88, 32.49]], "largest_force_eV_per_A": 0.038}, "notes_on_the_results": {"warnings": ["Pb₂ZrTiO₆'s bare levels, and so the dipole, are those of its partly filled plane, and may be far from a real surface's. So may the line-up, where the crystals hardly bond.", "The joined cell has rearranged, moving an atom of In in InBr by 3.3 Å and an atom of O in Pb₂ZrTiO₆ by 1.9 Å, and another search could end elsewhere.", "Alone, the slab of Pb₂ZrTiO₆ has rearranged, moving an atom of O by 3.0 Å. Its bare levels are that slab's, and the work is measured against it.", "In the joined cell, through much of the slab of Pb₂ZrTiO₆, some distances between neighbours have changed by about 0.4 Å beyond any strain, so it may no longer have the structure that is named.", "The joined cell is the search's own, and wasn't started again from the lower bare film, so it may not be the lowest. A lower one would have a higher work, and could have another line-up and dipole.", "The comparison with measurements had each search's own bare slabs and joined cell, so it doesn't test a work that is found this way.", "The comparison with measurements had no search of the whole zone, and took every spin–orbit shift from r²SCAN, so it doesn't test how the edges of InBr and Pb₂ZrTiO₆ are found here."]}, "run_times": ["structure search with the learned potential PET-MAD and D3 (212 atoms): 638 s on 16 vCPUs (Intel Xeon).", "r²SCAN+rVV10 potentials and edges of a bulk crystal in our DFT code, 2 runs (4 to 10 atoms): 7 s each on 16 vCPUs (AMD EPYC).", "HSE06 band edges of a bulk crystal in our DFT code, 2 runs (4 to 10 atoms): 8 to 39 s each on 16 vCPUs (AMD EPYC, Intel Xeon).", "r²SCAN+rVV10 relaxation of a slab in our DFT code, 5 runs (72 to 212 atoms): 51 to 2,049 s each on 16 vCPUs (AMD EPYC, Intel Xeon).", "r²SCAN+rVV10 single point of a slab in our DFT code, 5 runs (72 to 212 atoms): 66 to 766 s each on 16 vCPUs (AMD EPYC, Intel Xeon).", "r²SCAN+rVV10 relaxation of the film that starts from the table's slab in our DFT code (140 atoms): 407 s on 16 vCPUs (Intel Xeon).", "r²SCAN+rVV10 single point of the film that starts from the table's slab in our DFT code (140 atoms): 260 s on 16 vCPUs (Intel Xeon).", "HSE06 band edges of InBr, at listed points and over the zone, in our DFT code (4 atoms): 11 s on 16 vCPUs (AMD EPYC).", "HSE06 band edges of Pb₂ZrTiO₆, at listed points and over the zone, in our DFT code (10 atoms): 21 s on 16 vCPUs (AMD EPYC).", "HSE06 band edges of Pb₂ZrTiO₆ over the zone, without and with spin–orbit coupling, each started from r²SCAN, in our DFT code (10 atoms): 351 s on 16 vCPUs (Intel Xeon)."]}